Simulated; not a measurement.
{"series": "Thermal ALD on ZrSi₂(021) with Si3H8", "what_changes": "the metal's precursor", "about": "These values are gathered from the members' own records, and the series may have further members that aren't given here. A pair of members is compared in the methods that have both. The methods disagree on it if two put it in opposite orders, each by more than any stated margin, and it's otherwise too close to tell if one is within that margin. Signs are counted likewise. A percentage is null where the mean size is within the margin. Agreement between methods doesn't show that they're right.", "quantities": [{"quantity": "the lowest temperature at which the film grows, limited or not, in K", "methods_and_checks": ["Our own mean-field simulations of thermal ALD on one face of the film, every 25 °C from 50 to 650 °C, with rate constants from plane-wave DFT: rev-vdW-DF2's structures and vibrations, and each functional's single points. The model has only the film's own surface and buries free carbon only where a quantity says so, so it can miss the decomposition that ends a real window. It assumes that by-products never return, so that an uphill cycle can run, that a dose of Si or B limits itself, and that just one layer of a compound film can react in a cycle, and mixes freely. It also assumes that H and a co-reactant's own species don't crowd the precursor's, though in DFT's layers they do. Many windows rest on that, so a note gives rev-vdW-DF2's value with shared crowding where it differs. Each cycle has its own list of steps, whose choice can change a carbon-bearing precursor's growth hundreds of times, and decide whether there is any. A full layer can jam, since a step's products need their whole size in it, which can give a false lack of growth. Growth can be very sensitive to those sizes: making one residue 7% smaller cut one cycle's a hundredfold, and giving fragments that differ only in H their own sizes, in place of one, moved some onsets by over 200 K, in several functionals alike. Growth counts as the film's where it's near its composition, the precursor doesn't go on depositing with its residues, and no one foreign solid stays favoured, with over one atom a nm² of its foreign elements on the face, through all the doses (in unlimited growth, the precursor's) of the last cycle, or of most of the last ones where they swing. One usually is after some dose, so a real film may be impure. Growth doesn't count as self-limited where a longer dose of the precursor, or of a co-reactant with Al or Zn, was found to raise the deposit steeply, to several layers. All four functionals put every checked deposition from a halide, a carbonyl or RuO4 too far uphill, by about half of its enthalpy's mean size, so a lack of growth, or etching, may be false even where they agree. This model missed our pass mark against published processes (70% of each outcome right, and temperatures within 50 K, better than guessing their median and 75% in order). So did an earlier version, whose cases guided its changes. It ran at its own doses, on flat faces, and is fitted to no case, but wasn't built blind to any. Growth counted, self-limited or not, at any temperature that the paper tried, unless one foreign solid stayed favoured. The figures are rev-vdW-DF2's. Its new cases are too few for a pass. Of 6 processes that grew the metal, it grew it in 3, but all of those are just old cases with one more dose. In 6 that grew an oxide or a nitride, it grew no metal, but nothing else either. For 7 precursors, its temperatures of decomposition were a mean 219 K from the published ones (42% of the absolute temperature; +162 K with its sign), or 120 K (23%; +40 K) if their carbon can become graphite, against 85 K for guessing their median. Many of the published ones are only upper bounds, and one is disputed. On the old cases, which are no test of the changes, it grew the metal in 19 of the 24 that did (RPBE in 4, and rev-vdW-DF2 in 2 if every adsorbate crowds every other), and wrongly in 3 of the 11 that didn't. It was off by 78 K (16%; +58 K) in 18 lowest reported temperatures of growth, against 47 K for guessing, and by 267 K (50%; +255 K) in 8 of decomposition, or 126 K (24%; +37 K) with graphite, against 86 K. Temperatures outside 50 to 650 °C count as those ends, and without graphite 9 of the 15 precursors didn't decompose below 650 °C. Most of the processes that grew the metal burn the ligands of Ru, Rh or Ir, and none confirms the model's growth from a chloride, or of a silicide or an aluminide. The model also missed our pass mark on published processes for Co, Cu, Ni, Pt, W and four nitrides, with no silicide or aluminide among them. They were listed beforehand, but the model was then changed after runs on closely related cycles, and a few weren't calculated. In rev-vdW-DF2 it grew the metal in 13 of 15 that did (7 if every adsorbate crowds every other, and 4 in RPBE), though two of those were only a Cu precursor's own decomposition. The count stayed at 13 until more of nitrogen's steps were added, which made it 14, but that came after these results had been seen, so the gain is no test. It grew the metal in just 2 of 12 more that had been set aside as poorer tests. It grew a conducting nitride in 2 of 10 that did, and only from 450 °C. Of 28 that gave an oxide, another nitride or nothing, it wrongly grew the conductor in 11 (4 with that crowding), and nothing in 14. With O₂ or O₃ as the only co-reactant, all 12 processes of Co, Cu, Ni and W really gave oxides, but it gave the metal in 7. It was off by a mean 122 K (23% of the absolute temperature; +89 K with its sign) in 11 lowest reported temperatures of growth, most of all on the nitrides, against 79 K for guessing their median. In 11 temperatures of decomposition, many only bounds and none on Cu or Ni, it was off by 264 K (51%; +264 K), or 135 K (26%; +84 K) with graphite, against 66 K. Those figures count as 650 °C the 2 that didn't grow below that, and the 7 that didn't decompose (1 with graphite)."], "members": [{"member": "Zr(CH3)2Cp2", "note": "None up to 923 K in rev-vdW-DF2, r²SCAN+rVV10, optB88-vdW and RPBE. The precursor's carbon has no sink in the model's main runs, so any that stays shuts the face, and limits the growth by assumption. A lack of deposition by the precursor alone, or a window's upper end, is therefore no sign that it's stable. In the other limit, if its carbon can also become graphite with no barrier, which may be too easy, the precursor alone first goes on depositing at 500 °C in rev-vdW-DF2."}, {"member": "Zr(CH3O)(MeCp)2(CH3)", "note": "None up to 923 K in rev-vdW-DF2, r²SCAN+rVV10, optB88-vdW and RPBE. The precursor's carbon has no sink in the model's main runs, so any that stays shuts the face, and limits the growth by assumption. A lack of deposition by the precursor alone, or a window's upper end, is therefore no sign that it's stable. In the other limit, if its carbon can also become graphite with no barrier, which may be too easy, the precursor alone first goes on depositing at 500 °C in rev-vdW-DF2."}, {"member": "Zr(N(CH3)2)3Cp", "note": "None up to 923 K in rev-vdW-DF2, r²SCAN+rVV10, optB88-vdW and RPBE. The precursor's carbon has no sink in the model's main runs, so any that stays shuts the face, and limits the growth by assumption. A lack of deposition by the precursor alone, or a window's upper end, is therefore no sign that it's stable. In the other limit, if its carbon can also become graphite with no barrier, which may be too easy, the precursor alone still stops up to 650 °C in rev-vdW-DF2. Other residues, or fragments that don't reach bare C, can still shut the face, so that is no sign of stability either."}, {"member": "Zr(N(CH3)2)4", "note": "None up to 923 K in rev-vdW-DF2, r²SCAN+rVV10, optB88-vdW and RPBE. The cycles already deposit from 448 K in rev-vdW-DF2 (solid Si3N4), 473 K in r²SCAN+rVV10 (solid Si3N4) and 473 K in optB88-vdW (solid Si3N4), and only the favouring of that solid keeps this from counting. How much of it would form wasn't calculated. Any metal from the precursor by itself grows at this compound face's rates, though it would soon cover the face, so such growth may be false. The precursor's carbon has no sink in the model's main runs, so any that stays shuts the face, and limits the growth by assumption. A lack of deposition by the precursor alone, or a window's upper end, is therefore no sign that it's stable. In the other limit, if its carbon can also become graphite with no barrier, which may be too easy, the precursor alone first goes on depositing at 225 °C in rev-vdW-DF2. Growth counts as self-limited at 300 to 375 °C in rev-vdW-DF2; 375 to 550 °C in r²SCAN+rVV10; 350 to 375 °C in optB88-vdW, though it's unlimited at a lower temperature. Only thresholds tell the two apart, so it may still rise in step with the dose. Near or below the simulated amounts of N*, DFT's layers rebuild the face or react, so their saturation is unsure, and a real face may go on reacting."}, {"member": "ZrBr4", "note": "None up to 923 K in RPBE. With shared crowding, 698 K. ", "rev-vdW-DF2": 648.0, "r²SCAN+rVV10": 723.0, "optB88-vdW": 648.0}, {"member": "ZrCl4", "note": "None up to 923 K in RPBE. With shared crowding, 773 K. Whether the film grows up to 400 °C in rev-vdW-DF2 is reversed if a metal atom can join or leave the film with one halogen, as at a kink.", "rev-vdW-DF2": 698.0, "r²SCAN+rVV10": 798.0, "optB88-vdW": 673.0}, {"member": "ZrCp2Cl2", "note": "None up to 923 K in rev-vdW-DF2, r²SCAN+rVV10, optB88-vdW and RPBE. The precursor's carbon has no sink in the model's main runs, so any that stays shuts the face, and limits the growth by assumption. A lack of deposition by the precursor alone, or a window's upper end, is therefore no sign that it's stable. In the other limit, if its carbon can also become graphite with no barrier, which may be too easy, the precursor alone first goes on depositing at 400 °C in rev-vdW-DF2."}, {"member": "ZrCpCl3", "note": "None up to 923 K in rev-vdW-DF2, r²SCAN+rVV10, optB88-vdW and RPBE. The precursor's carbon has no sink in the model's main runs, so any that stays shuts the face, and limits the growth by assumption. A lack of deposition by the precursor alone, or a window's upper end, is therefore no sign that it's stable. In the other limit, if its carbon can also become graphite with no barrier, which may be too easy, the precursor alone first goes on depositing at 450 °C in rev-vdW-DF2."}, {"member": "ZrF4", "note": "None up to 923 K in RPBE. With shared crowding, 773 K. In rev-vdW-DF2 ZrF4's dose is over 10,000 times its vapour pressure at 50 to 225 °C, so it would probably just condense there. The model doesn't let it, so any growth there may be false.", "rev-vdW-DF2": 598.0, "r²SCAN+rVV10": 623.0, "optB88-vdW": 598.0}, {"member": "ZrI4", "note": "None up to 923 K in RPBE. With shared crowding, 648 K. ", "rev-vdW-DF2": 573.0, "r²SCAN+rVV10": 698.0, "optB88-vdW": 598.0}], "agreement": {"all methods": {"on_each_member's_sign": {"agree": 4, "disagree": 0}, "on_each_pair's_order": {"agree": 3, "disagree": 0, "too_close_to_tell": 3}}, "r²SCAN+rVV10 against rev-vdW-DF2": {"on_each_member's_sign": {"agree": 4, "disagree": 0}, "on_each_pair's_order": {"agree": 4, "disagree": 0, "too_close_to_tell": 2}, "mean_difference": 81.2, "mean_absolute_difference_as_percent_of_the_mean_size": 12.9, "mean_absolute_difference_in_changes_between_members_as_percent_of_their_mean_size": 76.5}, "optB88-vdW against rev-vdW-DF2": {"on_each_member's_sign": {"agree": 4, "disagree": 0}, "on_each_pair's_order": {"agree": 4, "disagree": 0, "too_close_to_tell": 2}, "mean_difference": 0.0, "mean_absolute_difference_as_percent_of_the_mean_size": 2.0, "mean_absolute_difference_in_changes_between_members_as_percent_of_their_mean_size": 35.3}}}, {"quantity": "the lowest temperature at which one dose of the precursor by itself leaves a C atom a nm² in broken ligands, in K", "methods_and_checks": ["Our own mean-field simulations of thermal ALD on one face of the film, every 25 °C from 50 to 650 °C, with rate constants from plane-wave DFT: rev-vdW-DF2's structures and vibrations, and each functional's single points. The model has only the film's own surface and buries free carbon only where a quantity says so, so it can miss the decomposition that ends a real window. It assumes that by-products never return, so that an uphill cycle can run, that a dose of Si or B limits itself, and that just one layer of a compound film can react in a cycle, and mixes freely. It also assumes that H and a co-reactant's own species don't crowd the precursor's, though in DFT's layers they do. Many windows rest on that, so a note gives rev-vdW-DF2's value with shared crowding where it differs. Each cycle has its own list of steps, whose choice can change a carbon-bearing precursor's growth hundreds of times, and decide whether there is any. A full layer can jam, since a step's products need their whole size in it, which can give a false lack of growth. Growth can be very sensitive to those sizes: making one residue 7% smaller cut one cycle's a hundredfold, and giving fragments that differ only in H their own sizes, in place of one, moved some onsets by over 200 K, in several functionals alike. Growth counts as the film's where it's near its composition, the precursor doesn't go on depositing with its residues, and no one foreign solid stays favoured, with over one atom a nm² of its foreign elements on the face, through all the doses (in unlimited growth, the precursor's) of the last cycle, or of most of the last ones where they swing. One usually is after some dose, so a real film may be impure. Growth doesn't count as self-limited where a longer dose of the precursor, or of a co-reactant with Al or Zn, was found to raise the deposit steeply, to several layers. All four functionals put every checked deposition from a halide, a carbonyl or RuO4 too far uphill, by about half of its enthalpy's mean size, so a lack of growth, or etching, may be false even where they agree. This model missed our pass mark against published processes (70% of each outcome right, and temperatures within 50 K, better than guessing their median and 75% in order). So did an earlier version, whose cases guided its changes. It ran at its own doses, on flat faces, and is fitted to no case, but wasn't built blind to any. Growth counted, self-limited or not, at any temperature that the paper tried, unless one foreign solid stayed favoured. The figures are rev-vdW-DF2's. Its new cases are too few for a pass. Of 6 processes that grew the metal, it grew it in 3, but all of those are just old cases with one more dose. In 6 that grew an oxide or a nitride, it grew no metal, but nothing else either. For 7 precursors, its temperatures of decomposition were a mean 219 K from the published ones (42% of the absolute temperature; +162 K with its sign), or 120 K (23%; +40 K) if their carbon can become graphite, against 85 K for guessing their median. Many of the published ones are only upper bounds, and one is disputed. On the old cases, which are no test of the changes, it grew the metal in 19 of the 24 that did (RPBE in 4, and rev-vdW-DF2 in 2 if every adsorbate crowds every other), and wrongly in 3 of the 11 that didn't. It was off by 78 K (16%; +58 K) in 18 lowest reported temperatures of growth, against 47 K for guessing, and by 267 K (50%; +255 K) in 8 of decomposition, or 126 K (24%; +37 K) with graphite, against 86 K. Temperatures outside 50 to 650 °C count as those ends, and without graphite 9 of the 15 precursors didn't decompose below 650 °C. Most of the processes that grew the metal burn the ligands of Ru, Rh or Ir, and none confirms the model's growth from a chloride, or of a silicide or an aluminide. The model also missed our pass mark on published processes for Co, Cu, Ni, Pt, W and four nitrides, with no silicide or aluminide among them. They were listed beforehand, but the model was then changed after runs on closely related cycles, and a few weren't calculated. In rev-vdW-DF2 it grew the metal in 13 of 15 that did (7 if every adsorbate crowds every other, and 4 in RPBE), though two of those were only a Cu precursor's own decomposition. The count stayed at 13 until more of nitrogen's steps were added, which made it 14, but that came after these results had been seen, so the gain is no test. It grew the metal in just 2 of 12 more that had been set aside as poorer tests. It grew a conducting nitride in 2 of 10 that did, and only from 450 °C. Of 28 that gave an oxide, another nitride or nothing, it wrongly grew the conductor in 11 (4 with that crowding), and nothing in 14. With O₂ or O₃ as the only co-reactant, all 12 processes of Co, Cu, Ni and W really gave oxides, but it gave the metal in 7. It was off by a mean 122 K (23% of the absolute temperature; +89 K with its sign) in 11 lowest reported temperatures of growth, most of all on the nitrides, against 79 K for guessing their median. In 11 temperatures of decomposition, many only bounds and none on Cu or Ni, it was off by 264 K (51%; +264 K), or 135 K (26%; +84 K) with graphite, against 66 K. Those figures count as 650 °C the 2 that didn't grow below that, and the 7 that didn't decompose (1 with graphite)."], "members": [{"member": "Zr(CH3)2Cp2", "note": "None up to 923 K in RPBE. Perhaps lower in rev-vdW-DF2, r²SCAN+rVV10 and optB88-vdW. The precursor's carbon has no sink in the model's main runs, so any that stays shuts the face, and limits the growth by assumption. A lack of deposition by the precursor alone, or a window's upper end, is therefore no sign that it's stable. In the other limit, if its carbon can also become graphite with no barrier, which may be too easy, the precursor alone first goes on depositing at 500 °C in rev-vdW-DF2.", "rev-vdW-DF2": 323.0, "r²SCAN+rVV10": 323.0, "optB88-vdW": 323.0}, {"member": "Zr(CH3O)(MeCp)2(CH3)", "note": "None up to 923 K in RPBE. Perhaps lower in rev-vdW-DF2, r²SCAN+rVV10 and optB88-vdW. With shared crowding, 398 K. The precursor's carbon has no sink in the model's main runs, so any that stays shuts the face, and limits the growth by assumption. A lack of deposition by the precursor alone, or a window's upper end, is therefore no sign that it's stable. In the other limit, if its carbon can also become graphite with no barrier, which may be too easy, the precursor alone first goes on depositing at 500 °C in rev-vdW-DF2.", "rev-vdW-DF2": 323.0, "r²SCAN+rVV10": 323.0, "optB88-vdW": 323.0}, {"member": "Zr(N(CH3)2)3Cp", "note": "None up to 923 K in RPBE. Perhaps lower in rev-vdW-DF2. With shared crowding, 373 K. The precursor's carbon has no sink in the model's main runs, so any that stays shuts the face, and limits the growth by assumption. A lack of deposition by the precursor alone, or a window's upper end, is therefore no sign that it's stable. In the other limit, if its carbon can also become graphite with no barrier, which may be too easy, the precursor alone still stops up to 650 °C in rev-vdW-DF2. Other residues, or fragments that don't reach bare C, can still shut the face, so that is no sign of stability either.", "rev-vdW-DF2": 323.0, "r²SCAN+rVV10": 348.0, "optB88-vdW": 348.0}, {"member": "Zr(N(CH3)2)4", "note": "None up to 923 K in RPBE. Perhaps lower in rev-vdW-DF2, r²SCAN+rVV10 and optB88-vdW. Any metal from the precursor by itself grows at this compound face's rates, though it would soon cover the face, so such growth may be false. The precursor's carbon has no sink in the model's main runs, so any that stays shuts the face, and limits the growth by assumption. A lack of deposition by the precursor alone, or a window's upper end, is therefore no sign that it's stable. In the other limit, if its carbon can also become graphite with no barrier, which may be too easy, the precursor alone first goes on depositing at 225 °C in rev-vdW-DF2. Near or below the simulated amounts of N*, DFT's layers rebuild the face or react, so their saturation is unsure, and a real face may go on reacting.", "rev-vdW-DF2": 323.0, "r²SCAN+rVV10": 323.0, "optB88-vdW": 323.0}, {"member": "ZrCp2Cl2", "note": "None up to 923 K in RPBE. Perhaps lower in rev-vdW-DF2, r²SCAN+rVV10 and optB88-vdW. The precursor's carbon has no sink in the model's main runs, so any that stays shuts the face, and limits the growth by assumption. A lack of deposition by the precursor alone, or a window's upper end, is therefore no sign that it's stable. In the other limit, if its carbon can also become graphite with no barrier, which may be too easy, the precursor alone first goes on depositing at 400 °C in rev-vdW-DF2.", "rev-vdW-DF2": 323.0, "r²SCAN+rVV10": 323.0, "optB88-vdW": 323.0}, {"member": "ZrCpCl3", "note": "None up to 923 K in RPBE. With shared crowding, 648 K. The precursor's carbon has no sink in the model's main runs, so any that stays shuts the face, and limits the growth by assumption. A lack of deposition by the precursor alone, or a window's upper end, is therefore no sign that it's stable. In the other limit, if its carbon can also become graphite with no barrier, which may be too easy, the precursor alone first goes on depositing at 450 °C in rev-vdW-DF2.", "rev-vdW-DF2": 623.0, "r²SCAN+rVV10": 673.0, "optB88-vdW": 623.0}], "agreement": {"all methods": {"on_each_member's_sign": {"agree": 6, "disagree": 0}, "on_each_pair's_order": {"agree": 5, "disagree": 0, "too_close_to_tell": 10}}, "r²SCAN+rVV10 against rev-vdW-DF2": {"on_each_member's_sign": {"agree": 6, "disagree": 0}, "on_each_pair's_order": {"agree": 5, "disagree": 0, "too_close_to_tell": 10}, "mean_difference": 12.5, "mean_absolute_difference_as_percent_of_the_mean_size": 3.4, "mean_absolute_difference_in_changes_between_members_as_percent_of_their_mean_size": 21.7}, "optB88-vdW against rev-vdW-DF2": {"on_each_member's_sign": {"agree": 6, "disagree": 0}, "on_each_pair's_order": {"agree": 5, "disagree": 0, "too_close_to_tell": 10}, "mean_difference": 4.17, "mean_absolute_difference_as_percent_of_the_mean_size": 1.1, "mean_absolute_difference_in_changes_between_members_as_percent_of_their_mean_size": 8.3}}}, {"quantity": "the lowest temperature at which the precursor by itself goes on depositing if its carbon can also become graphite with no barrier, in K", "methods_and_checks": ["Our own mean-field simulations of thermal ALD on one face of the film, every 25 °C from 50 to 650 °C, with rate constants from plane-wave DFT: rev-vdW-DF2's structures and vibrations, and each functional's single points. The model has only the film's own surface and buries free carbon only where a quantity says so, so it can miss the decomposition that ends a real window. It assumes that by-products never return, so that an uphill cycle can run, that a dose of Si or B limits itself, and that just one layer of a compound film can react in a cycle, and mixes freely. It also assumes that H and a co-reactant's own species don't crowd the precursor's, though in DFT's layers they do. Many windows rest on that, so a note gives rev-vdW-DF2's value with shared crowding where it differs. Each cycle has its own list of steps, whose choice can change a carbon-bearing precursor's growth hundreds of times, and decide whether there is any. A full layer can jam, since a step's products need their whole size in it, which can give a false lack of growth. Growth can be very sensitive to those sizes: making one residue 7% smaller cut one cycle's a hundredfold, and giving fragments that differ only in H their own sizes, in place of one, moved some onsets by over 200 K, in several functionals alike. Growth counts as the film's where it's near its composition, the precursor doesn't go on depositing with its residues, and no one foreign solid stays favoured, with over one atom a nm² of its foreign elements on the face, through all the doses (in unlimited growth, the precursor's) of the last cycle, or of most of the last ones where they swing. One usually is after some dose, so a real film may be impure. Growth doesn't count as self-limited where a longer dose of the precursor, or of a co-reactant with Al or Zn, was found to raise the deposit steeply, to several layers. All four functionals put every checked deposition from a halide, a carbonyl or RuO4 too far uphill, by about half of its enthalpy's mean size, so a lack of growth, or etching, may be false even where they agree. This model missed our pass mark against published processes (70% of each outcome right, and temperatures within 50 K, better than guessing their median and 75% in order). So did an earlier version, whose cases guided its changes. It ran at its own doses, on flat faces, and is fitted to no case, but wasn't built blind to any. Growth counted, self-limited or not, at any temperature that the paper tried, unless one foreign solid stayed favoured. The figures are rev-vdW-DF2's. Its new cases are too few for a pass. Of 6 processes that grew the metal, it grew it in 3, but all of those are just old cases with one more dose. In 6 that grew an oxide or a nitride, it grew no metal, but nothing else either. For 7 precursors, its temperatures of decomposition were a mean 219 K from the published ones (42% of the absolute temperature; +162 K with its sign), or 120 K (23%; +40 K) if their carbon can become graphite, against 85 K for guessing their median. Many of the published ones are only upper bounds, and one is disputed. On the old cases, which are no test of the changes, it grew the metal in 19 of the 24 that did (RPBE in 4, and rev-vdW-DF2 in 2 if every adsorbate crowds every other), and wrongly in 3 of the 11 that didn't. It was off by 78 K (16%; +58 K) in 18 lowest reported temperatures of growth, against 47 K for guessing, and by 267 K (50%; +255 K) in 8 of decomposition, or 126 K (24%; +37 K) with graphite, against 86 K. Temperatures outside 50 to 650 °C count as those ends, and without graphite 9 of the 15 precursors didn't decompose below 650 °C. Most of the processes that grew the metal burn the ligands of Ru, Rh or Ir, and none confirms the model's growth from a chloride, or of a silicide or an aluminide. The model also missed our pass mark on published processes for Co, Cu, Ni, Pt, W and four nitrides, with no silicide or aluminide among them. They were listed beforehand, but the model was then changed after runs on closely related cycles, and a few weren't calculated. In rev-vdW-DF2 it grew the metal in 13 of 15 that did (7 if every adsorbate crowds every other, and 4 in RPBE), though two of those were only a Cu precursor's own decomposition. The count stayed at 13 until more of nitrogen's steps were added, which made it 14, but that came after these results had been seen, so the gain is no test. It grew the metal in just 2 of 12 more that had been set aside as poorer tests. It grew a conducting nitride in 2 of 10 that did, and only from 450 °C. Of 28 that gave an oxide, another nitride or nothing, it wrongly grew the conductor in 11 (4 with that crowding), and nothing in 14. With O₂ or O₃ as the only co-reactant, all 12 processes of Co, Cu, Ni and W really gave oxides, but it gave the metal in 7. It was off by a mean 122 K (23% of the absolute temperature; +89 K with its sign) in 11 lowest reported temperatures of growth, most of all on the nitrides, against 79 K for guessing their median. In 11 temperatures of decomposition, many only bounds and none on Cu or Ni, it was off by 264 K (51%; +264 K), or 135 K (26%; +84 K) with graphite, against 66 K. Those figures count as 650 °C the 2 that didn't grow below that, and the 7 that didn't decompose (1 with graphite)."], "members": [{"member": "Zr(CH3)2Cp2", "note": "No temperature can be given in RPBE. The precursor's carbon has no sink in the model's main runs, so any that stays shuts the face, and limits the growth by assumption. A lack of deposition by the precursor alone, or a window's upper end, is therefore no sign that it's stable. In the other limit, if its carbon can also become graphite with no barrier, which may be too easy, the precursor alone first goes on depositing at 500 °C in rev-vdW-DF2.", "rev-vdW-DF2": 773.0, "r²SCAN+rVV10": 798.0, "optB88-vdW": 748.0}, {"member": "Zr(CH3O)(MeCp)2(CH3)", "note": "No temperature can be given in RPBE. With shared crowding, 798 K. The precursor's carbon has no sink in the model's main runs, so any that stays shuts the face, and limits the growth by assumption. A lack of deposition by the precursor alone, or a window's upper end, is therefore no sign that it's stable. In the other limit, if its carbon can also become graphite with no barrier, which may be too easy, the precursor alone first goes on depositing at 500 °C in rev-vdW-DF2.", "rev-vdW-DF2": 773.0, "r²SCAN+rVV10": 848.0, "optB88-vdW": 798.0}, {"member": "Zr(N(CH3)2)3Cp", "note": "No temperature can be given in rev-vdW-DF2 and RPBE. The precursor's carbon has no sink in the model's main runs, so any that stays shuts the face, and limits the growth by assumption. A lack of deposition by the precursor alone, or a window's upper end, is therefore no sign that it's stable. In the other limit, if its carbon can also become graphite with no barrier, which may be too easy, the precursor alone still stops up to 650 °C in rev-vdW-DF2. Other residues, or fragments that don't reach bare C, can still shut the face, so that is no sign of stability either.", "r²SCAN+rVV10": 823.0, "optB88-vdW": 748.0}, {"member": "Zr(N(CH3)2)4", "note": "No temperature can be given in RPBE. With shared crowding, 748 K. Any metal from the precursor by itself grows at this compound face's rates, though it would soon cover the face, so such growth may be false. The precursor's carbon has no sink in the model's main runs, so any that stays shuts the face, and limits the growth by assumption. A lack of deposition by the precursor alone, or a window's upper end, is therefore no sign that it's stable. In the other limit, if its carbon can also become graphite with no barrier, which may be too easy, the precursor alone first goes on depositing at 225 °C in rev-vdW-DF2. Near or below the simulated amounts of N*, DFT's layers rebuild the face or react, so their saturation is unsure, and a real face may go on reacting.", "rev-vdW-DF2": 498.0, "r²SCAN+rVV10": 548.0, "optB88-vdW": 498.0}, {"member": "ZrCp2Cl2", "note": "No temperature can be given in RPBE. The precursor's carbon has no sink in the model's main runs, so any that stays shuts the face, and limits the growth by assumption. A lack of deposition by the precursor alone, or a window's upper end, is therefore no sign that it's stable. In the other limit, if its carbon can also become graphite with no barrier, which may be too easy, the precursor alone first goes on depositing at 400 °C in rev-vdW-DF2.", "rev-vdW-DF2": 673.0, "r²SCAN+rVV10": 723.0, "optB88-vdW": 673.0}, {"member": "ZrCpCl3", "note": "No temperature can be given in RPBE. With shared crowding, 748 K. The precursor's carbon has no sink in the model's main runs, so any that stays shuts the face, and limits the growth by assumption. A lack of deposition by the precursor alone, or a window's upper end, is therefore no sign that it's stable. In the other limit, if its carbon can also become graphite with no barrier, which may be too easy, the precursor alone first goes on depositing at 450 °C in rev-vdW-DF2.", "rev-vdW-DF2": 723.0, "r²SCAN+rVV10": 773.0, "optB88-vdW": 698.0}], "agreement": {"all methods": {"on_each_member's_sign": {"agree": 6, "disagree": 0}, "on_each_pair's_order": {"agree": 10, "disagree": 0, "too_close_to_tell": 5}}, "optB88-vdW against r²SCAN+rVV10": {"on_each_member's_sign": {"agree": 6, "disagree": 0}, "on_each_pair's_order": {"agree": 11, "disagree": 0, "too_close_to_tell": 4}, "mean_difference": -58.3, "mean_absolute_difference_as_percent_of_the_mean_size": 7.8, "mean_absolute_difference_in_changes_between_members_as_percent_of_their_mean_size": 11.0}, "rev-vdW-DF2 against r²SCAN+rVV10": {"on_each_member's_sign": {"agree": 5, "disagree": 0}, "on_each_pair's_order": {"agree": 8, "disagree": 0, "too_close_to_tell": 2}, "mean_absolute_difference_as_percent_of_the_mean_size": 6.8, "mean_absolute_difference_in_changes_between_members_as_percent_of_their_mean_size": 14.8}}}, {"quantity": "the width of the film's window of self-limited growth up to 400 °C, in K (25 for each temperature in it)", "methods_and_checks": ["Our own mean-field simulations of thermal ALD on one face of the film, every 25 °C from 50 to 650 °C, with rate constants from plane-wave DFT: rev-vdW-DF2's structures and vibrations, and each functional's single points. The model has only the film's own surface and buries free carbon only where a quantity says so, so it can miss the decomposition that ends a real window. It assumes that by-products never return, so that an uphill cycle can run, that a dose of Si or B limits itself, and that just one layer of a compound film can react in a cycle, and mixes freely. It also assumes that H and a co-reactant's own species don't crowd the precursor's, though in DFT's layers they do. Many windows rest on that, so a note gives rev-vdW-DF2's value with shared crowding where it differs. Each cycle has its own list of steps, whose choice can change a carbon-bearing precursor's growth hundreds of times, and decide whether there is any. A full layer can jam, since a step's products need their whole size in it, which can give a false lack of growth. Growth can be very sensitive to those sizes: making one residue 7% smaller cut one cycle's a hundredfold, and giving fragments that differ only in H their own sizes, in place of one, moved some onsets by over 200 K, in several functionals alike. Growth counts as the film's where it's near its composition, the precursor doesn't go on depositing with its residues, and no one foreign solid stays favoured, with over one atom a nm² of its foreign elements on the face, through all the doses (in unlimited growth, the precursor's) of the last cycle, or of most of the last ones where they swing. One usually is after some dose, so a real film may be impure. Growth doesn't count as self-limited where a longer dose of the precursor, or of a co-reactant with Al or Zn, was found to raise the deposit steeply, to several layers. All four functionals put every checked deposition from a halide, a carbonyl or RuO4 too far uphill, by about half of its enthalpy's mean size, so a lack of growth, or etching, may be false even where they agree. This model missed our pass mark against published processes (70% of each outcome right, and temperatures within 50 K, better than guessing their median and 75% in order). So did an earlier version, whose cases guided its changes. It ran at its own doses, on flat faces, and is fitted to no case, but wasn't built blind to any. Growth counted, self-limited or not, at any temperature that the paper tried, unless one foreign solid stayed favoured. The figures are rev-vdW-DF2's. Its new cases are too few for a pass. Of 6 processes that grew the metal, it grew it in 3, but all of those are just old cases with one more dose. In 6 that grew an oxide or a nitride, it grew no metal, but nothing else either. For 7 precursors, its temperatures of decomposition were a mean 219 K from the published ones (42% of the absolute temperature; +162 K with its sign), or 120 K (23%; +40 K) if their carbon can become graphite, against 85 K for guessing their median. Many of the published ones are only upper bounds, and one is disputed. On the old cases, which are no test of the changes, it grew the metal in 19 of the 24 that did (RPBE in 4, and rev-vdW-DF2 in 2 if every adsorbate crowds every other), and wrongly in 3 of the 11 that didn't. It was off by 78 K (16%; +58 K) in 18 lowest reported temperatures of growth, against 47 K for guessing, and by 267 K (50%; +255 K) in 8 of decomposition, or 126 K (24%; +37 K) with graphite, against 86 K. Temperatures outside 50 to 650 °C count as those ends, and without graphite 9 of the 15 precursors didn't decompose below 650 °C. Most of the processes that grew the metal burn the ligands of Ru, Rh or Ir, and none confirms the model's growth from a chloride, or of a silicide or an aluminide. The model also missed our pass mark on published processes for Co, Cu, Ni, Pt, W and four nitrides, with no silicide or aluminide among them. They were listed beforehand, but the model was then changed after runs on closely related cycles, and a few weren't calculated. In rev-vdW-DF2 it grew the metal in 13 of 15 that did (7 if every adsorbate crowds every other, and 4 in RPBE), though two of those were only a Cu precursor's own decomposition. The count stayed at 13 until more of nitrogen's steps were added, which made it 14, but that came after these results had been seen, so the gain is no test. It grew the metal in just 2 of 12 more that had been set aside as poorer tests. It grew a conducting nitride in 2 of 10 that did, and only from 450 °C. Of 28 that gave an oxide, another nitride or nothing, it wrongly grew the conductor in 11 (4 with that crowding), and nothing in 14. With O₂ or O₃ as the only co-reactant, all 12 processes of Co, Cu, Ni and W really gave oxides, but it gave the metal in 7. It was off by a mean 122 K (23% of the absolute temperature; +89 K with its sign) in 11 lowest reported temperatures of growth, most of all on the nitrides, against 79 K for guessing their median. In 11 temperatures of decomposition, many only bounds and none on Cu or Ni, it was off by 264 K (51%; +264 K), or 135 K (26%; +84 K) with graphite, against 66 K. Those figures count as 650 °C the 2 that didn't grow below that, and the 7 that didn't decompose (1 with graphite)."], "members": [{"member": "Zr(CH3)2Cp2", "note": "The precursor's carbon has no sink in the model's main runs, so any that stays shuts the face, and limits the growth by assumption. A lack of deposition by the precursor alone, or a window's upper end, is therefore no sign that it's stable. In the other limit, if its carbon can also become graphite with no barrier, which may be too easy, the precursor alone first goes on depositing at 500 °C in rev-vdW-DF2.", "rev-vdW-DF2": 0.0, "r²SCAN+rVV10": 0.0, "optB88-vdW": 0.0, "RPBE": 0.0}, {"member": "Zr(CH3O)(MeCp)2(CH3)", "note": "The precursor's carbon has no sink in the model's main runs, so any that stays shuts the face, and limits the growth by assumption. A lack of deposition by the precursor alone, or a window's upper end, is therefore no sign that it's stable. In the other limit, if its carbon can also become graphite with no barrier, which may be too easy, the precursor alone first goes on depositing at 500 °C in rev-vdW-DF2.", "rev-vdW-DF2": 0.0, "r²SCAN+rVV10": 0.0, "optB88-vdW": 0.0, "RPBE": 0.0}, {"member": "Zr(N(CH3)2)3Cp", "note": "The precursor's carbon has no sink in the model's main runs, so any that stays shuts the face, and limits the growth by assumption. A lack of deposition by the precursor alone, or a window's upper end, is therefore no sign that it's stable. In the other limit, if its carbon can also become graphite with no barrier, which may be too easy, the precursor alone still stops up to 650 °C in rev-vdW-DF2. Other residues, or fragments that don't reach bare C, can still shut the face, so that is no sign of stability either.", "rev-vdW-DF2": 0.0, "r²SCAN+rVV10": 0.0, "optB88-vdW": 0.0, "RPBE": 0.0}, {"member": "Zr(N(CH3)2)4", "note": "Any metal from the precursor by itself grows at this compound face's rates, though it would soon cover the face, so such growth may be false. The precursor's carbon has no sink in the model's main runs, so any that stays shuts the face, and limits the growth by assumption. A lack of deposition by the precursor alone, or a window's upper end, is therefore no sign that it's stable. In the other limit, if its carbon can also become graphite with no barrier, which may be too easy, the precursor alone first goes on depositing at 225 °C in rev-vdW-DF2. Growth counts as self-limited at 300 to 375 °C in rev-vdW-DF2; 375 to 550 °C in r²SCAN+rVV10; 350 to 375 °C in optB88-vdW, though it's unlimited at a lower temperature. Only thresholds tell the two apart, so it may still rise in step with the dose. Near or below the simulated amounts of N*, DFT's layers rebuild the face or react, so their saturation is unsure, and a real face may go on reacting.", "rev-vdW-DF2": 0.0, "r²SCAN+rVV10": 0.0, "optB88-vdW": 0.0, "RPBE": 0.0}, {"member": "ZrBr4", "note": "With shared crowding, 0 K. ", "r²SCAN+rVV10": 0.0, "RPBE": 0.0}, {"member": "ZrCl4", "note": "Whether the film grows up to 400 °C in rev-vdW-DF2 is reversed if a metal atom can join or leave the film with one halogen, as at a kink.", "rev-vdW-DF2": 0.0, "r²SCAN+rVV10": 0.0, "RPBE": 0.0}, {"member": "ZrCp2Cl2", "note": "The precursor's carbon has no sink in the model's main runs, so any that stays shuts the face, and limits the growth by assumption. A lack of deposition by the precursor alone, or a window's upper end, is therefore no sign that it's stable. In the other limit, if its carbon can also become graphite with no barrier, which may be too easy, the precursor alone first goes on depositing at 400 °C in rev-vdW-DF2.", "rev-vdW-DF2": 0.0, "r²SCAN+rVV10": 0.0, "optB88-vdW": 0.0, "RPBE": 0.0}, {"member": "ZrCpCl3", "note": "The precursor's carbon has no sink in the model's main runs, so any that stays shuts the face, and limits the growth by assumption. A lack of deposition by the precursor alone, or a window's upper end, is therefore no sign that it's stable. In the other limit, if its carbon can also become graphite with no barrier, which may be too easy, the precursor alone first goes on depositing at 450 °C in rev-vdW-DF2.", "rev-vdW-DF2": 0.0, "r²SCAN+rVV10": 0.0, "optB88-vdW": 0.0, "RPBE": 0.0}, {"member": "ZrF4", "note": "With shared crowding, 0 K. In rev-vdW-DF2 ZrF4's dose is over 10,000 times its vapour pressure at 50 to 225 °C, so it would probably just condense there. The model doesn't let it, so any growth there may be false.", "RPBE": 0.0}, {"member": "ZrI4", "note": "With shared crowding, 50 K. ", "r²SCAN+rVV10": 0.0, "RPBE": 0.0}]}]}